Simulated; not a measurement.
{"material": "P6₃/mmc Os(0001) on Pnma ScAlO₃(100)", "family": "metals on semiconductors and insulators", "design": {"substrate": "ScAlO3", "film": "Os", "fit": 1}, "method": "One abrupt interface between two stoichiometric slabs in vacuum, at 0 K, with the film strained to the substrate. Indices are on the axes of each space group's standard setting. Each crystal was relaxed beforehand in r²SCAN+rVV10 in VASP. The learned potential PET-MAD ranked its faces and endings, and with D3 chose the arrangement, and but for magnetic metals and some other magnets set the film's thinning and inner displacements and each slab's far face, which DFT holds as they are. r²SCAN+rVV10 in our DFT code (PAW, 480 eV, dipole correction) relaxed up to 6 Å on each side of the interface, and the same atoms of each slab alone, for up to three pairs of endings. The values are those of the pair with the highest work of separation less the cost of its two cuts, which is the potential's less what the bare slabs gain in DFT. Band edges are those of the unstrained bulk crystals in HSE06, plus any spin–orbit shift from r²SCAN in VASP, lined up by the atoms' potentials in each slab's middle, and followed to the interface along any field there.", "check_against_measurements": {"summary": "The barriers were compared with published measurements on 249 pairs, whatever face was measured and with a pair's two barriers related by its measured gap, and were 0.45 eV off for electrons and 0.53 for holes (root mean square), with the largest misses on wide gaps. Their differences between two substrates under one metal beat predicting none, though for electrons only narrowly without the gaps of over 5 eV, but those between two metals on one substrate didn't: they were 0.44 eV off against 0.38, though 70% of those measured at 0.2 eV or more had the right sign. The works were compared with those of 62 pairs, mostly from liquid drops on ceramics or glass and then raised by 28% (the median by which the solid metals' calculated surface energies exceed their liquids' measured surface tensions), and were 0.76 J/m² too high on average, most of all on nitrides, SiC and diamond, and their differences were worse than predicting none (1.04 against 0.54 J/m²). The dipole is unchecked. Where two metals' barriers were calculated to differ by 0.65 eV or more, the measured difference was typically a third of that, so a ranking of metals is the calculation's, and may not hold in real contacts. The 25 electron barriers that were calculated at 0.6 eV or less, with 1.5 eV or more for holes, were 0.5 eV too low on average. About a fifth of the library was added after this comparison: most of its magnets, ordered alloys and semimetals, every crystal of over 24 atoms, and those with Pr, Nd or a noble gas. Eleven electron barriers with those metals, seven of them Cr's, were then 0.77 eV off, or 0.43 without Cr on BN, which was 2.2 eV too low. Three more were stopped unfinished.", "properties": {"electron barrier": {"bar": "missed, with an error in a change of substrate of 0.63 eV, against a bar of 0.40 and 1.31 for predicting no change", "least_change_taken_as_resolved": "0.65 eV"}, "hole barrier": {"bar": "missed, with an error in a change of substrate of 0.80 eV, against a bar of 0.40 and 1.71 for predicting no change", "least_change_taken_as_resolved": "0.8 eV"}}, "failed": {"a barrier's change between two metals on one substrate": "an error of 0.44 eV, against a bar of 0.40 and 0.38 for predicting no change", "work of separation": "an error in a change of 1.04 J/m², against a bar of 0.45 and 0.54 for predicting no change"}}, "known_limit": "Against measurements of liquid metals on crystals with a gap, this method's works of separation did worse than predicting no change. They are those of ideal, clean faces, and can be many times the measured ones, above all on diamond, SiC and nitrides.", "warnings": ["Nothing tests how far the two crystals would react in time, or whether this interface could be grown. Other faces, endings or oxygen contents can give very different values."], "substrate": {"formula": "ScAlO3", "space_group": "Pnma", "lattice_lengths_A": [5.224, 7.183, 4.926], "face": "(100)", "cells_in_the_ending": 1, "outer_planes_before_relaxing": "O₂, ScO at 0.7 Å, Al₂O at 1.1 Å, Sc at 1.4 Å", "on_the_relaxed_bare_face": "each element's outermost atom lies at a depth of 0.0 Å for O, 0.6 Å for Sc and 0.9 Å for Al", "hse06_gap_eV": 6.54, "r2scan_rvv10_gap_without_spin_orbit_coupling_eV": 5.15, "spin_orbit_coupling_included": false, "bare_ionisation_energy_eV": 7.93, "bare_electron_affinity_eV": 1.39}, "film": {"formula": "Os", "space_group": "P6_3/mmc", "lattice_lengths_A": [2.728, 2.728, 4.315], "face": "(0001)", "cells_in_the_ending": 1, "outer_planes_before_relaxing": "Os, Os at 2.2 Å", "note": "The lattice lengths are the unstrained crystal's, and the bare levels the strained film's.", "bare_work_function_eV": 5.47}, "fit": "11 cells of Os(0001) on 2 of ScAlO₃(100), with [5-4-10] along [010], in 70.8 Å² and 206 atoms; the film is strained by +2.6% and −2.7% in the plane and +0.3% along its normal", "values": {"electron_barrier_eV": 2.63, "hole_barrier_eV": 3.9, "work_of_separation_J_per_m2": 1.68, "shortest_distance_across_A": 2.11, "interface_dipole_eV": 1.45}, "standard_errors": {}, "definitions": {"electron_barrier_eV": "The substrate's conduction edge less the Fermi level.", "hole_barrier_eV": "The Fermi level less the substrate's valence edge.", "work_of_separation_J_per_m2": "The energy to part the interface into two relaxed slabs, with the film still strained.", "shortest_distance_across_A": "The shortest distance between an atom of the substrate and one of the film.", "interface_dipole_eV": "How far joining raises the film's levels against the substrate's, from where a common vacuum level puts them."}, "search": ["the learned potential PET-MAD, with D3's dispersion, relaxed 32 placings, and has a work of separation of 1.82 J/m² for this one", "ScAlO₃ ends, before relaxing and in one cell of its face, in O₂, ScO at 0.7 Å, Al₂O at 1.1 Å, Sc at 1.4 Å", "Os ends, before relaxing and in one cell of its face, in Os, Os at 2.2 Å"], "other_endings": [], "bonding": "shortest distance across 2.11 Å (Os–O, the film's atom first); contacts within 1.17 times their covalent radii and 0.7 Å of both atoms' shortest: Os–O 7.1 per nm² at 2.11–2.43 Å, Os–Sc 4.2 per nm² at 2.70–3.25 Å, Os–Al 1.4 per nm² at 3.08 Å", "structure": {"cell_A": [[0.0, 7.183, 0.0], [-9.851, 0.0, 0.0], [0.0, 0.0, 43.2]], "symbols": "O O Sc O Al Al O Sc O O O O Sc O Al Al O Sc O O O O Sc O Al Al O Sc O O O O Sc O Al Al O Sc O O O O Sc O Al Al O Sc O O O O Sc O Al Al O Sc O O O O Sc O Al Al O Sc O O O O Sc O Al Al O Sc O O O O Sc O Al Al O Sc O O O O Sc O Al Al O Sc O O O O Sc O Al Al O Sc O O O O Sc O Al Al O Sc O O O O Sc O Al Al O Sc O O O O Sc O Al Al O Sc O O Os Os Os Os Os Os Os Os Os Os Os Os Os Os Os Os Os Os Os Os Os Os Os Os Os Os Os Os Os Os Os Os Os Os Os Os Os Os Os Os Os Os Os Os Os Os Os Os Os Os Os Os Os Os Os Os Os Os Os Os Os Os Os Os Os Os", "substrate_atoms": 140, "positions_from_the_learned_potential_A": [[-1.66, 3.43, 6.55], [-1.66, 0.16, 6.55], [-2.31, 5.39, 7.15], [-4.39, 1.8, 7.08], [-5.03, 0.12, 7.5], [-5.03, 3.47, 7.5], [-0.35, 5.39, 7.47], [-2.44, 1.8, 7.55], [-3.45, 4.02, 8.38], [-3.45, 6.75, 8.39], [-0.92, 3.17, 9.07], [-0.92, 0.42, 9.07], [-4.77, 5.39, 9.63], [-3.07, 1.8, 9.73], [-2.48, 0.03, 9.99], [-2.48, 3.56, 9.99], [-1.88, 5.39, 10.16], [-0.1, 1.8, 10.4], [-3.97, 4.04, 11.03], [-3.97, 6.74, 11.03], [-1.52, 3.16, 11.6], [-1.52, 0.43, 11.6], [-2.57, 5.39, 12.25], [-4.34, 1.8, 12.39], [-4.93, 0.0, 12.61], [-4.93, 3.59, 12.61], [-0.59, 5.39, 12.84], [-2.36, 1.8, 12.98], [-3.4, 4.03, 13.63], [-3.4, 6.75, 13.63], [-0.94, 3.16, 14.21], [-0.94, 0.43, 14.21], [-4.82, 5.39, 14.86], [-3.05, 1.8, 15.0], [-2.46, 0.0, 15.23], [-2.46, 3.59, 15.23], [-1.88, 5.39, 15.45], [-0.1, 1.8, 15.59], [-3.98, 4.03, 16.24], [-3.98, 6.75, 16.24], [-1.52, 3.16, 16.82], [-1.52, 0.43, 16.82], [-2.57, 5.39, 17.47], [-4.34, 1.8, 17.61], [-4.93, 0.0, 17.84], [-4.93, 3.59, 17.84], [-0.59, 5.39, 18.06], [-2.36, 1.8, 18.2], [-3.4, 4.03, 18.86], [-3.4, 6.75, 18.86], [-0.94, 3.16, 19.44], [-0.94, 0.44, 19.45], [-4.83, 5.37, 20.05], [-3.04, 1.79, 20.27], [-2.46, 7.17, 20.44], [-2.46, 3.6, 20.44], [-1.86, 5.39, 20.7], [-0.12, 1.82, 20.8], [-3.99, 3.99, 21.43], [-3.99, 6.73, 21.41], [-1.49, 3.21, 22.08], [-1.53, 0.44, 22.09], [-2.53, 5.31, 22.72], [-4.48, 1.72, 22.94], [-4.87, 7.04, 22.97], [-4.89, 3.6, 23.0], [-0.63, 5.42, 23.47], [-2.49, 1.8, 23.4], [-3.24, 3.74, 23.87], [-3.36, 6.73, 23.92], [-6.59, 3.43, 6.55], [-6.59, 0.16, 6.55], [-7.24, 5.39, 7.15], [-9.31, 1.8, 7.08], [-0.1, 0.12, 7.5], [-0.1, 3.47, 7.5], [-5.28, 5.39, 7.47], [-7.37, 1.8, 7.55], [-8.37, 4.02, 8.38], [-8.37, 6.75, 8.39], [-5.85, 3.17, 9.07], [-5.85, 0.42, 9.07], [-9.7, 5.39, 9.63], [-8.0, 1.8, 9.73], [-7.4, 0.03, 9.99], [-7.4, 3.56, 9.99], [-6.81, 5.39, 10.16], [-5.03, 1.8, 10.4], [-8.89, 4.04, 11.03], [-8.89, 6.74, 11.03], [-6.45, 3.16, 11.6], [-6.45, 0.43, 11.6], [-7.49, 5.39, 12.25], [-9.27, 1.8, 12.39], [0.0, 0.0, 12.61], [0.0, 3.59, 12.61], [-5.51, 5.39, 12.84], [-7.28, 1.8, 12.98], [-8.33, 4.03, 13.63], [-8.33, 6.75, 13.63], [-5.87, 3.16, 14.21], [-5.87, 0.43, 14.21], [-9.75, 5.39, 14.86], [-7.97, 1.8, 15.0], [-7.39, 0.0, 15.23], [-7.39, 3.59, 15.23], [-6.8, 5.39, 15.45], [-5.03, 1.8, 15.59], [-8.91, 4.03, 16.24], [-8.91, 6.75, 16.24], [-6.45, 3.16, 16.82], [-6.45, 0.43, 16.82], [-7.49, 5.39, 17.47], [-9.27, 1.8, 17.61], [0.0, 0.0, 17.84], [0.0, 3.59, 17.84], [-5.51, 5.39, 18.06], [-7.28, 1.8, 18.2], [-8.33, 4.03, 18.86], [-8.33, 6.75, 18.86], [-5.87, 3.16, 19.45], [-5.88, 0.44, 19.45], [-9.74, 5.4, 20.04], [-7.97, 1.8, 20.27], [-7.4, 7.17, 20.44], [-7.38, 3.61, 20.46], [-6.8, 5.39, 20.69], [-5.04, 1.78, 20.81], [-8.91, 4.08, 21.43], [-8.95, 6.77, 21.44], [-6.43, 3.11, 22.09], [-6.45, 0.35, 22.13], [-7.43, 5.48, 22.73], [-9.41, 1.88, 22.89], [-0.03, 7.15, 23.0], [-9.79, 3.73, 22.98], [-5.49, 5.32, 23.28], [-7.46, 1.76, 23.4], [-8.24, 4.06, 23.92], [-8.34, 7.03, 23.9], [-8.23, 3.22, 36.65], [-7.06, 2.15, 34.56], [-8.24, 3.23, 32.38], [-7.07, 2.16, 30.23], [-8.26, 3.25, 28.07], [-7.03, 2.18, 26.02], [-6.43, 5.18, 36.65], [-5.26, 4.11, 34.56], [-6.45, 5.19, 32.38], [-5.27, 4.13, 30.24], [-6.47, 5.2, 28.07], [-5.31, 4.16, 25.99], [-7.33, 0.61, 36.65], [-6.16, 6.72, 34.56], [-7.35, 0.62, 32.38], [-6.16, 6.73, 30.23], [-7.35, 0.62, 28.06], [-6.17, 6.76, 25.98], [-3.75, 4.52, 36.65], [-2.58, 3.46, 34.56], [-3.76, 4.54, 32.38], [-2.58, 3.47, 30.22], [-3.77, 4.56, 28.04], [-2.67, 3.52, 25.88], [-4.64, 7.14, 36.65], [-3.47, 6.07, 34.56], [-4.66, 7.15, 32.38], [-3.47, 6.08, 30.22], [-4.67, 7.16, 28.05], [-3.5, 6.17, 25.94], [-5.54, 2.57, 36.65], [-4.37, 1.5, 34.56], [-5.56, 2.58, 32.38], [-4.36, 1.5, 30.23], [-5.55, 2.6, 28.1], [-4.45, 1.54, 25.98], [-1.06, 3.87, 36.65], [-9.74, 2.81, 34.56], [-1.08, 3.89, 32.38], [-9.76, 2.81, 30.22], [-1.1, 3.9, 27.99], [-9.77, 2.77, 25.95], [-1.96, 6.48, 36.65], [-0.79, 5.42, 34.56], [-1.97, 6.5, 32.38], [-0.79, 5.42, 30.22], [-1.97, 6.49, 28.02], [-0.8, 5.43, 25.87], [-2.85, 1.91, 36.65], [-1.68, 0.85, 34.56], [-2.87, 1.93, 32.38], [-1.69, 0.85, 30.22], [-2.87, 1.95, 28.02], [-1.64, 0.87, 25.93], [-9.12, 5.83, 36.65], [-7.95, 4.77, 34.56], [-9.14, 5.85, 32.38], [-7.97, 4.78, 30.23], [-9.15, 5.84, 28.01], [-7.98, 4.7, 25.93], [-0.17, 1.26, 36.65], [-8.85, 0.19, 34.56], [-0.18, 1.28, 32.38], [-8.86, 0.19, 30.22], [-0.18, 1.27, 28.05], [-8.8, 0.17, 25.92]], "relaxed_positions_A": [[-1.66, 3.43, 6.55], [-1.66, 0.16, 6.55], [-2.31, 5.39, 7.15], [-4.39, 1.8, 7.08], [-5.03, 0.12, 7.5], [-5.03, 3.47, 7.5], [-0.35, 5.39, 7.47], [-2.44, 1.8, 7.55], [-3.45, 4.02, 8.38], [-3.45, 6.75, 8.39], [-0.92, 3.17, 9.07], [-0.92, 0.42, 9.07], [-4.77, 5.39, 9.63], [-3.07, 1.8, 9.73], [-2.48, 0.03, 9.99], [-2.48, 3.56, 9.99], [-1.88, 5.39, 10.16], [-0.1, 1.8, 10.4], [-3.97, 4.04, 11.03], [-3.97, 6.74, 11.03], [-1.52, 3.16, 11.6], [-1.52, 0.43, 11.6], [-2.57, 5.39, 12.25], [-4.34, 1.8, 12.39], [-4.93, 0.0, 12.61], [-4.93, 3.59, 12.61], [-0.59, 5.39, 12.84], [-2.36, 1.8, 12.98], [-3.4, 4.03, 13.63], [-3.4, 6.75, 13.63], [-0.94, 3.16, 14.21], [-0.94, 0.43, 14.21], [-4.82, 5.39, 14.86], [-3.05, 1.8, 15.0], [-2.46, 0.0, 15.23], [-2.46, 3.59, 15.23], [-1.88, 5.39, 15.45], [-0.1, 1.8, 15.59], [-3.98, 4.03, 16.24], [-3.98, 6.75, 16.24], [-1.52, 3.16, 16.82], [-1.52, 0.43, 16.82], [-2.57, 5.39, 17.47], [-4.34, 1.8, 17.61], [-4.93, 0.0, 17.84], [-4.93, 3.59, 17.84], [-0.59, 5.39, 18.06], [-2.36, 1.8, 18.2], [-3.4, 4.03, 18.86], [-3.4, 6.75, 18.86], [-0.95, 3.15, 19.42], [-0.95, 0.44, 19.43], [-4.83, 5.37, 20.07], [-3.05, 1.79, 20.25], [-2.46, 7.17, 20.45], [-2.46, 3.59, 20.44], [-1.86, 5.39, 20.69], [-0.12, 1.81, 20.83], [-3.99, 3.98, 21.43], [-4.01, 6.74, 21.41], [-1.49, 3.21, 22.06], [-1.52, 0.45, 22.06], [-2.54, 5.3, 22.72], [-4.46, 1.71, 22.92], [-4.88, 7.04, 23.02], [-4.89, 3.59, 23.01], [-0.65, 5.43, 23.48], [-2.46, 1.78, 23.41], [-3.23, 3.73, 23.88], [-3.35, 6.69, 23.91], [-6.59, 3.43, 6.55], [-6.59, 0.16, 6.55], [-7.24, 5.39, 7.15], [-9.31, 1.8, 7.08], [-0.1, 0.12, 7.5], [-0.1, 3.47, 7.5], [-5.28, 5.39, 7.47], [-7.37, 1.8, 7.55], [-8.37, 4.02, 8.38], [-8.37, 6.75, 8.39], [-5.85, 3.17, 9.07], [-5.85, 0.42, 9.07], [-9.7, 5.39, 9.63], [-8.0, 1.8, 9.73], [-7.4, 0.03, 9.99], [-7.4, 3.56, 9.99], [-6.81, 5.39, 10.16], [-5.03, 1.8, 10.4], [-8.89, 4.04, 11.03], [-8.89, 6.74, 11.03], [-6.45, 3.16, 11.6], [-6.45, 0.43, 11.6], [-7.49, 5.39, 12.25], [-9.27, 1.8, 12.39], [0.0, 0.0, 12.61], [0.0, 3.59, 12.61], [-5.51, 5.39, 12.84], [-7.28, 1.8, 12.98], [-8.33, 4.03, 13.63], [-8.33, 6.75, 13.63], [-5.87, 3.16, 14.21], [-5.87, 0.43, 14.21], [-9.75, 5.39, 14.86], [-7.97, 1.8, 15.0], [-7.39, 0.0, 15.23], [-7.39, 3.59, 15.23], [-6.8, 5.39, 15.45], [-5.03, 1.8, 15.59], [-8.91, 4.03, 16.24], [-8.91, 6.75, 16.24], [-6.45, 3.16, 16.82], [-6.45, 0.43, 16.82], [-7.49, 5.39, 17.47], [-9.27, 1.8, 17.61], [0.0, 0.0, 17.84], [0.0, 3.59, 17.84], [-5.51, 5.39, 18.06], [-7.28, 1.8, 18.2], [-8.33, 4.03, 18.86], [-8.33, 6.75, 18.86], [-5.87, 3.15, 19.44], [-5.88, 0.44, 19.44], [-9.74, 5.41, 20.06], [-7.98, 1.8, 20.25], [-7.4, 7.18, 20.46], [-7.38, 3.6, 20.47], [-6.8, 5.39, 20.68], [-5.04, 1.76, 20.84], [-8.92, 4.07, 21.42], [-8.96, 6.78, 21.44], [-6.42, 3.09, 22.06], [-6.45, 0.36, 22.11], [-7.43, 5.5, 22.75], [-9.41, 1.9, 22.88], [-0.04, 7.16, 23.03], [-9.8, 3.75, 22.99], [-5.49, 5.3, 23.27], [-7.46, 1.77, 23.4], [-8.26, 4.09, 23.92], [-8.34, 7.04, 23.91], [-8.19, 3.26, 36.65], [-7.02, 2.2, 34.56], [-8.2, 3.28, 32.38], [-7.0, 2.18, 30.2], [-8.19, 3.27, 28.07], [-6.97, 2.19, 26.03], [-6.4, 5.22, 36.65], [-5.23, 4.15, 34.56], [-6.41, 5.23, 32.38], [-5.21, 4.15, 30.2], [-6.41, 5.22, 28.06], [-5.25, 4.17, 26.01], [-7.29, 0.65, 36.65], [-6.12, 6.77, 34.56], [-7.31, 0.66, 32.38], [-6.1, 6.74, 30.2], [-7.29, 0.64, 28.07], [-6.12, 6.78, 26.0], [-3.71, 4.57, 36.65], [-2.54, 3.5, 34.56], [-3.73, 4.58, 32.38], [-2.53, 3.49, 30.18], [-3.71, 4.59, 28.04], [-2.61, 3.53, 25.91], [-4.6, 7.18, 36.65], [-3.44, 6.11, 34.56], [-4.62, 7.19, 32.38], [-3.42, 6.1, 30.19], [-4.62, 7.18, 28.04], [-3.44, 6.18, 25.96], [-5.5, 2.61, 36.65], [-4.33, 1.54, 34.56], [-5.52, 2.62, 32.38], [-4.31, 1.52, 30.19], [-5.49, 2.63, 28.08], [-4.4, 1.54, 26.0], [-1.02, 3.91, 36.65], [-9.7, 2.85, 34.56], [-1.04, 3.93, 32.38], [-9.71, 2.83, 30.19], [-1.03, 3.92, 28.0], [-9.68, 2.79, 25.97], [-1.92, 6.53, 36.65], [-0.75, 5.46, 34.56], [-1.93, 6.54, 32.38], [-0.74, 5.44, 30.18], [-1.91, 6.52, 28.03], [-0.75, 5.47, 25.91], [-2.81, 1.95, 36.65], [-1.64, 0.89, 34.56], [-2.83, 1.97, 32.38], [-1.63, 0.87, 30.18], [-2.81, 1.96, 28.03], [-1.59, 0.89, 25.95], [-9.08, 5.87, 36.65], [-7.91, 4.81, 34.56], [-9.1, 5.89, 32.38], [-7.91, 4.8, 30.2], [-9.09, 5.86, 28.01], [-7.92, 4.72, 25.96], [-0.13, 1.3, 36.65], [-8.81, 0.24, 34.56], [-0.14, 1.32, 32.38], [-8.8, 0.21, 30.18], [-0.13, 1.3, 28.04], [-8.75, 0.2, 25.95]], "largest_force_eV_per_A": 0.069}, "run_times": ["structure search with the learned potential PET-MAD and D3 (206 atoms): 444 s on 16 vCPUs (AMD EPYC).", "r²SCAN+rVV10 potentials and edges of a bulk crystal in our DFT code (20 atoms): 5 s on 16 vCPUs (AMD EPYC).", "HSE06 band edges of a bulk crystal in our DFT code (20 atoms): 11 s on 16 vCPUs (AMD EPYC).", "r²SCAN+rVV10 relaxation of a slab in our DFT code, 3 runs (66 to 206 atoms): 88 to 838 s each on 16 vCPUs (AMD EPYC, Intel Xeon).", "r²SCAN+rVV10 single point of a slab in our DFT code (206 atoms): 288 s on 60 vCPUs (Intel Xeon).", "r²SCAN+rVV10 single point of a slab in our DFT code, 2 runs (66 to 140 atoms): 83 to 139 s each on 16 vCPUs (AMD EPYC)."]}